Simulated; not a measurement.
{"material": "amorphous Si₅₈La₄₂ oxide", "family": "silicate, aluminate and oxynitride glasses", "design": {"Al": 0, "Mg": 0, "Sr": 0, "La": 42, "Y": 0, "Sc": 0, "Ta": 0, "Ti": 0, "nitrogen": 0}, "nominal_atomic_percent": {"Si": 20.79, "La": 15.05, "O": 64.16}, "method": "One small cell of this glass, which a learned potential quenched from the melt. r²SCAN in the DFT code relaxed the atoms without spin, in a cell whose volume the potential had set, and HSE06 was run on the result. A gap lies between a cell's highest filled and lowest empty levels at Γ, so tail and defect states count. The formation energy is from the elements' crystals and O₂ and N₂ molecules, with no correction. The quench is many orders of magnitude faster than any real melt's, and the glass has no hydrogen or pores, so a deposited film may be denser or lighter. This composition may crystallise or unmix when it is really melted.", "check_against_measurements": "None of these values has been checked against measurements.", "atoms_in_the_cell": {"La": 12, "O": 50, "Si": 16}, "shows_crystalline_order": false, "formation_energy_ev_per_atom": -3.287, "r2scan_gap_ev": 4.275, "hse06_gap_ev": 5.578, "relaxation": {"converged": true, "steps": 8, "energy_change_ev": -0.146, "largest_force_left_ev_per_angstrom": 0.044}, "structure_from_the_learned_potential": {"cubic_cell_side_angstrom": 10.507, "positions_angstrom": {"La": [[6.539, 1.483, 5.162], [1.601, 6.285, 3.672], [8.289, 2.418, 1.677], [6.07, 7.565, 9.907], [10.355, 3.126, 5.088], [3.194, 8.473, 7.203], [2.814, 5.504, 9.798], [9.533, 10.084, 7.003], [1.864, 1.994, 1.467], [5.168, 5.062, 7.095], [4.075, 1.505, 8.799], [9.614, 8.504, 1.27]], "O": [[5.064, 7.137, 2.914], [1.091, 10.166, 0.822], [7.253, 5.896, 8.64], [9.347, 5.681, 10.328], [8.644, 5.306, 4.817], [4.126, 1.446, 0.917], [3.984, 0.632, 6.52], [9.26, 0.606, 4.842], [3.82, 3.911, 8.631], [0.008, 1.805, 2.935], [3.547, 5.165, 5.297], [4.04, 2.542, 4.761], [2.527, 8.211, 4.459], [1.8, 1.47, 9.64], [7.162, 9.896, 6.329], [9.745, 5.156, 7.806], [8.854, 0.042, 2.2], [2.655, 0.411, 4.202], [0.828, 6.418, 1.318], [1.711, 2.12, 6.057], [8.706, 2.344, 6.756], [6.253, 4.185, 5.241], [6.66, 0.916, 0.383], [5.689, 9.957, 9.039], [1.201, 9.682, 6.062], [2.823, 9.688, 9.143], [7.6, 7.597, 5.047], [6.147, 1.464, 2.774], [8.069, 3.006, 3.909], [0.701, 5.343, 5.655], [1.092, 4.046, 0.249], [5.079, 5.776, 0.696], [0.516, 9.699, 3.438], [5.329, 7.854, 6.349], [4.292, 4.54, 2.853], [6.004, 9.299, 4.111], [5.164, 9.62, 1.715], [9.674, 4.287, 2.02], [7.24, 8.045, 1.837], [9.898, 7.287, 3.618], [7.994, 9.13, 9.939], [8.269, 3.502, 9.229], [6.829, 5.06, 2.733], [0.166, 9.821, 8.916], [2.005, 3.792, 3.569], [6.228, 2.556, 7.657], [9.796, 7.327, 6.329], [8.054, 0.943, 8.775], [4.269, 6.853, 8.642], [1.499, 6.655, 7.885]], "Si": [[10.489, 5.067, 0.889], [9.027, 6.911, 4.893], [3.506, 4.001, 4.2], [5.952, 8.516, 2.667], [0.272, 6.133, 6.998], [8.619, 5.108, 8.972], [1.725, 9.591, 4.544], [5.345, 5.645, 2.279], [1.443, 10.358, 9.737], [5.435, 0.734, 1.534], [6.473, 8.644, 5.564], [7.395, 4.467, 4.167], [7.788, 2.415, 8.064], [9.885, 0.372, 3.392], [7.098, 10.429, 9.629], [3.017, 1.414, 5.475]]}}, "structure_relaxed_by_dft": {"cubic_cell_side_angstrom": 10.507, "positions_angstrom": {"La": [[6.571, 1.501, 5.162], [1.668, 6.303, 3.625], [8.302, 2.459, 1.67], [6.104, 7.54, 9.898], [10.397, 3.139, 5.1], [3.226, 8.494, 7.18], [2.791, 5.479, 9.737], [9.519, 10.004, 7.008], [1.918, 1.948, 1.535], [5.202, 5.072, 7.098], [4.045, 1.476, 8.796], [9.623, 8.522, 1.251]], "O": [[5.032, 7.16, 2.922], [1.1, 10.075, 0.827], [7.319, 5.891, 8.607], [9.379, 5.649, 10.317], [8.549, 5.357, 4.871], [4.174, 1.443, 0.885], [3.943, 0.583, 6.495], [9.181, 0.601, 4.847], [3.806, 3.904, 8.595], [10.483, 1.795, 2.94], [3.542, 5.129, 5.341], [4.04, 2.507, 4.74], [2.514, 8.245, 4.48], [1.804, 1.452, 9.737], [7.082, 9.941, 6.365], [9.813, 5.111, 7.8], [8.82, 0.035, 2.198], [2.574, 0.437, 4.174], [0.821, 6.449, 1.305], [1.72, 2.132, 6.068], [8.669, 2.361, 6.73], [6.233, 4.107, 5.214], [6.71, 0.921, 0.372], [5.689, 9.939, 9.043], [1.178, 9.714, 6.079], [2.799, 9.709, 9.1], [7.704, 7.774, 5.001], [6.17, 1.505, 2.748], [8.092, 3.041, 3.885], [0.702, 5.359, 5.612], [1.126, 4.046, 0.339], [5.064, 5.784, 0.706], [0.444, 9.683, 3.465], [5.383, 7.796, 6.307], [4.225, 4.591, 2.874], [5.976, 9.327, 4.107], [5.21, 9.63, 1.695], [9.666, 4.332, 2.055], [7.243, 8.007, 1.864], [9.961, 7.223, 3.636], [8.001, 9.124, 9.948], [8.29, 3.487, 9.215], [6.784, 5.077, 2.755], [0.149, 9.848, 8.919], [1.99, 3.762, 3.607], [6.217, 2.552, 7.694], [9.786, 7.318, 6.358], [8.06, 0.921, 8.745], [4.301, 6.832, 8.621], [1.506, 6.68, 7.857]], "Si": [[0.003, 5.075, 0.922], [9.045, 6.923, 4.9], [3.49, 3.981, 4.23], [5.952, 8.52, 2.674], [0.292, 6.13, 6.971], [8.667, 5.086, 8.957], [1.674, 9.607, 4.551], [5.307, 5.662, 2.29], [1.435, 10.344, 9.754], [5.479, 0.738, 1.513], [6.476, 8.681, 5.554], [7.372, 4.475, 4.167], [7.78, 2.401, 8.061], [9.831, 0.37, 3.407], [7.104, 10.422, 9.615], [2.999, 1.4, 5.461]]}}, "run_times": ["a learned potential's quench at 7 K/ps in LAMMPS, 4 melts to a run, 4 runs (399 atoms): 3,653 to 3,701 s each on 4 vCPUs (AMD EPYC).", "a learned potential's quench of 6 small cells in LAMMPS (81 atoms): 197 s on 4 vCPUs (AMD EPYC).", "r²SCAN relaxation, 6 runs (78 to 81 atoms): 54 to 77 s each on 16 vCPUs (Intel Xeon).", "r²SCAN single point, 6 runs (78 to 81 atoms): 9 to 15 s each on 16 vCPUs (Intel Xeon).", "HSE06 single point, 6 runs (78 to 81 atoms): 19 to 38 s each on 16 vCPUs (Intel Xeon)."]}